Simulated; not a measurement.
{"property": "nucleation of a metal on a surface: a small cluster, flat against heaped", "metal": "Ru", "atoms": 4, "substrate": "Ag(111)", "series": ["Ru clusters on Ag(111), by the number of atoms", "Clusters of 4 atoms on Ag(111), by the metal", "Clusters of 4 Ru atoms, by the substrate"], "slab": "The slab was cut from the bulk crystal, and its lowest 32 atoms are held. Its cell has 64 atoms.", "method": "Plane-wave PAW DFT, with a dipole correction, a 3×3 k-mesh and 0.15 eV of Gaussian smearing, from which the energies are extrapolated to none. r²SCAN+rVV10 (cutoff 450 eV) chose the structures. RPBE (420 eV) and PBEsol (420 eV) relaxed those again wherever they give a value, with no wider search. Each of these has its own lattice constant. In the DFT code each final energy had a search for lower electronic states with collinear spins, which doesn't try every magnetic order. There is no spin–orbit, zero-point or thermal term, and no vibrations were calculated. The free atom is in each method's lowest state, which needn't be the real atom's.", "search": "The learned potentials PET-MAD-S v1.6.0 and PET-OMat-S v1.0.0 (with D3) relaxed 236 random, grown and altered starts, and any that split or came within 4.3 Å of its periodic image was dropped. r²SCAN+rVV10 at 450 eV on a 2×2 k-mesh shifted off Γ began to relax 12 of their low structures, and went on with 6, of which 2 had the full settings. A potential also chose some of the relaxations' steps, but every structure here ends on DFT's own forces (at most 0.06 eV/Å, or 0.08 in the other relaxed methods).", "definitions": "A cluster is heaped if an atom sits on top of others, or stands over 1.2 Å above one and clearly further from the slab, so an upright one counts. Any other is called flat, and can be tilted, puckered or even three-dimensional. Either may be a saddle. One under which a bond of the slab has parted counts apart, as reacted. Reactions, alloying and defects weren't searched for. But for their difference, the energies are of the lower of flat and heaped, and a positive binding is a gain.", "known_errors": "This method missed our own marks against measurements. In r²SCAN+rVV10, dimers' binding on metals had a median error of 47% (0.09 eV; always guessing the measured median gives 34%), too strong in 6 of 14, with the right sign in 10 of 11 changes over 0.1 eV. Lone atoms' binding, nearly all on metals, had a median error of 26% (0.53 eV; always guessing the measured median gives 15%), too strong in 21 of 26, with the right sign in 48 of 62 changes over 0.1 eV. Whether the flat cluster of six is the lower gave the observed wetting in 50 of 59 pairs, and wrongly said 'wets' in 9 and 'does not wet' in 0, while guessing that metals alone are wetted gets 50. No nitride, silica or passivated face was among these. A search of twice the effort from another seed, on 25 random pairs of this sort, ended over 0.1 eV lower for 8 of 129 structures and as much higher for 1 (by at most 1.2 eV, or 11% of that one's binding against free atoms). It found 6 forms that the first hadn't, and missed 3. With a denser mesh (and a metal one layer thicker) or a wider sheet, the binding per atom of 12 clusters of four against free atoms moved by at most 0.09 eV (2%). Heaped less flat moved by at most 0.11 eV (10% of its mean size), but for one case whose new search missed the lowest heap, by 2.0 eV.", "energies_eV": {"binding per atom, against lone adatoms": {"r²SCAN+rVV10": 1.56, "RPBE": 1.77, "PBEsol": 2.14}, "binding of the last atom, against a lone adatom": {"r²SCAN+rVV10": 2.35, "RPBE": 2.74, "PBEsol": 3.32}, "energy per atom over the bulk metal": {"r²SCAN+rVV10": 2.43, "RPBE": 2.25, "PBEsol": 2.58}, "binding per atom, against free atoms": {"r²SCAN+rVV10": 4.24, "RPBE": 3.73, "PBEsol": 5.18}, "binding against two clusters, of 2 and 2 atoms": {"r²SCAN+rVV10": 2.79, "RPBE": 2.97, "PBEsol": 3.59}}, "agreement_on_the_sign": {"binding per atom, against lone adatoms": "all 3 methods agree"}, "changes_of_form": ["The methods' values for the flat cluster are of unlike magnetic states, whose atoms' moments sum to 6.4 μB in r²SCAN+rVV10, 4.1 μB in RPBE and 0.1 μB in PBEsol."], "forms_not_found": {"heaped": "Of the heaped structures that r²SCAN+rVV10 followed, 6 became flat."}, "structures_in_r²SCAN+rVV10": {"surface_cell_ang": [[11.53, 0.0], [5.77, 9.99]], "flat": {"shape": "planar", "raised_atoms": 0, "distances_between_neighbours_ang": [2.32, 2.32, 2.32, 2.32, 3.28, 3.28], "each_atom's_nearest_in_the_slab_ang": ["Ag 2.69, Ag 2.81, Ag 2.96", "Ag 2.69, Ag 2.81, Ag 2.97", "Ag 2.69, Ag 2.82, Ag 2.96", "Ag 2.69, Ag 2.82, Ag 2.96"], "heights_over_the_clean_slab's_highest_atom_but_H_ang": [2.16, 2.16, 2.16, 2.16], "largest_move_of_a_slab_atom_but_H_ang": 0.25, "bader_charge_e": 0.15, "atoms'_Hirshfeld_moments_muB": [1.6, 1.6, 1.6, 1.6], "moment_of_the_cell_muB": 6.8, "work_function_eV": 4.3, "binding_within_the_cluster_lifted_off_and_frozen_eV": 10.26, "binding_of_that_frozen_cluster_to_the_slab_eV": 6.7, "distance_to_its_periodic_image_ang": 8.4, "atoms_from_its_middle_ang": ["Ru -1.16 -1.16 0.00", "Ru 1.16 -1.16 0.00", "Ru 1.16 1.16 0.00", "Ru -1.16 1.16 0.00"], "nearest_slab_atoms_ang": ["Ag -1.48 -0.01 -2.40", "Ag 1.50 0.00 -2.40", "Ag 0.00 -2.56 -2.14", "Ag 0.00 2.56 -2.16", "Ag -2.85 2.49 -2.03", "Ag 2.85 2.49 -2.03", "Ag -2.86 -2.49 -2.03", "Ag 2.86 -2.49 -2.03"]}}, "lone_adatom": {"binding_against_the_free_atom_eV": {"r²SCAN+rVV10": 2.68, "RPBE": 1.96, "PBEsol": 3.05}, "in_r²SCAN+rVV10": {"each_atom's_nearest_in_the_slab_ang": ["Ag 2.68, Ag 2.68, Ag 2.68"], "heights_over_the_clean_slab's_highest_atom_but_H_ang": [2.0], "largest_move_of_a_slab_atom_but_H_ang": 0.08, "bader_charge_e": 0.17, "atoms'_Hirshfeld_moments_muB": [2.9], "moment_of_the_cell_muB": 2.9, "work_function_eV": 4.17}}, "free_atom's_unpaired_electrons": {"r²SCAN+rVV10": 4.0, "RPBE": 4.0, "PBEsol": 4.0}, "bulk_metal_cohesive_energy_eV": {"r²SCAN+rVV10": 6.67, "RPBE": 5.98, "PBEsol": 7.77}, "clean_slab_in_r²SCAN+rVV10": {"work_function_eV": 4.53}, "other_runs": "Those of the lone adatom, the clean slab and the other references are in this pair's record of two atoms, and each smaller cluster's in its own.", "run_times": ["search for a cluster's structures on the learned potential PET-MAD-S v1.6.0 (68 atoms): 496 s on 8 vCPUs (AMD EPYC).", "search for a cluster's structures on the learned potential PET-OMat-S v1.0.0 (68 atoms): 282 s on 8 vCPUs (Intel Xeon).", "r²SCAN+rVV10 points of a first look at a cluster (first steps chosen on PET-MAD-S v1.6.0, corrected to them), in the DFT code, 8 runs (68 atoms): 208 to 510 s each on 8 vCPUs (AMD EPYC, Intel Xeon).", "r²SCAN+rVV10 points of a first look at a cluster (first steps chosen on PET-OMat-S v1.0.0, corrected to them), in the DFT code, 4 runs (68 atoms): 197 to 700 s each on 8 vCPUs (AMD EPYC, Intel Xeon).", "r²SCAN+rVV10 points that relax a cluster (first steps chosen on PET-MAD-S v1.6.0, corrected to them), in the DFT code, 2 runs (68 atoms): 1,464 to 2,543 s each on 8 vCPUs (AMD EPYC, Intel Xeon).", "r²SCAN+rVV10 points that relax a cluster, with the search for lower states (first steps chosen on PET-MAD-S v1.6.0, corrected to them), in the DFT code, 2 runs (68 atoms): 1,007 to 1,528 s each on 16 vCPUs (AMD EPYC, Intel Xeon).", "RPBE points that relax a cluster, with the search for lower states (first steps chosen on PET-MAD-S v1.6.0, corrected to them), in the DFT code (68 atoms): 1,543 s on 16 vCPUs (AMD EPYC).", "PBEsol points that relax a cluster, with the search for lower states (first steps chosen on PET-MAD-S v1.6.0, corrected to them), in the DFT code (68 atoms): 1,803 s on 16 vCPUs (Intel Xeon).", "r²SCAN+rVV10 single points of a cluster lifted off its slab, with the search for lower states, in the DFT code (4 atoms): 344 s on 8 vCPUs (Intel Xeon)."]}